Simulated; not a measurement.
{"material": "Pnma Ni₂Si(101) on Pnma MgB₄(100)", "family": "metals on semiconductors and insulators", "design": {"substrate": "MgB4", "film": "Ni2Si", "fit": 1}, "method": "One abrupt interface between two stoichiometric slabs in vacuum, at 0 K, with the film strained to the substrate. Indices are on the axes of each space group's standard setting. Each crystal was relaxed beforehand in r²SCAN+rVV10 in VASP. The learned potential PET-MAD ranked its faces and endings, and with D3 chose the arrangement, and but for magnetic metals and some other magnets set the film's thinning and inner displacements and each slab's far face, which DFT holds as they are. r²SCAN+rVV10 in our DFT code (PAW, 480 eV, dipole correction) relaxed up to 6 Å on each side of the interface, and the same atoms of each slab alone, for up to three pairs of endings. The values are those of the pair with the highest work of separation less the cost of its two cuts, which is the potential's less what the bare slabs gain in DFT. Band edges are those of the unstrained bulk crystals in HSE06, plus any spin–orbit shift, lined up by the atoms' potentials in each slab's middle, and followed to the interface along any field there. A bare slab's levels follow its field only until a band edge reaches the Fermi level, but the dipole follows it all the way, as the joined cell's levels do.", "check_against_measurements": {"summary": "The barriers were compared with published measurements on 249 pairs, whatever face was measured and with a pair's two barriers related by its measured gap, and were 0.45 eV off for electrons and 0.53 for holes (root mean square), with the largest misses on wide gaps. Their differences between two substrates under one metal beat predicting none, though for electrons only narrowly without the gaps of over 5 eV, but those between two metals on one substrate didn't: they were 0.44 eV off against 0.38, though 70% of those measured at 0.2 eV or more had the right sign. The works were compared with those of 62 pairs, mostly from liquid drops on ceramics or glass and then raised by 28% (the median by which the solid metals' calculated surface energies exceed their liquids' measured surface tensions), and were 0.76 J/m² too high on average, most of all on nitrides, SiC and diamond, and their differences were worse than predicting none (1.04 against 0.54 J/m²). The dipole is unchecked. Where two metals' barriers were calculated to differ by 0.65 eV or more, the measured difference was typically a third of that, so a ranking of metals is the calculation's, and may not hold in real contacts. The 25 electron barriers that were calculated at 0.6 eV or less, with 1.5 eV or more for holes, were 0.5 eV too low on average. About a fifth of the library was added after this comparison: most of its magnets, ordered alloys and semimetals, every crystal of over 24 atoms, and those with Pr, Nd or a noble gas. Eleven electron barriers with those metals, seven of them Cr's, were then 0.77 eV off, or 0.43 without Cr on BN, which was 2.2 eV too low. Three more were stopped unfinished.", "properties": {"electron barrier": {"bar": "missed, with an error in a change of substrate of 0.63 eV, against a bar of 0.40 and 1.31 for predicting no change", "least_change_taken_as_resolved": "0.65 eV"}, "hole barrier": {"bar": "missed, with an error in a change of substrate of 0.80 eV, against a bar of 0.40 and 1.71 for predicting no change", "least_change_taken_as_resolved": "0.8 eV"}}, "failed": {"a barrier's change between two metals on one substrate": "an error of 0.44 eV, against a bar of 0.40 and 0.38 for predicting no change", "work of separation": "an error in a change of 1.04 J/m², against a bar of 0.45 and 0.54 for predicting no change"}}, "known_limit": "Against measurements of liquid metals on crystals with a gap, this method's works of separation did worse than predicting no change. They are those of ideal, clean faces, and can be many times the measured ones, above all on diamond, SiC and nitrides.", "warnings": ["Nothing tests how far the two crystals would react in time, or whether this interface could be grown. Other faces, endings or oxygen contents can give very different values."], "caution": "Some of these results are doubtful; see the notes after them.", "substrate": {"formula": "MgB4", "space_group": "Pnma", "lattice_lengths_A": [5.467, 4.377, 7.393], "face": "(100)", "cells_in_the_ending": 1, "outer_planes_before_relaxing": "MgB, B₂ at 0.5 Å, B at 1.0 Å, B at 1.3 Å", "on_the_relaxed_bare_face": "each element's outermost atom lies at a depth of 0.0 Å for B and 0.0 Å for Mg", "hse06_gap_eV": 0.66, "r2scan_rvv10_gap_without_spin_orbit_coupling_eV": 0.44, "spin_orbit_coupling_included": false, "bare_ionisation_energy_eV": null, "bare_electron_affinity_eV": null}, "film": {"formula": "Ni2Si", "space_group": "Pnma", "lattice_lengths_A": [4.913, 3.698, 6.996], "face": "(101)", "cells_in_the_ending": 1, "outer_planes_before_relaxing": "NiSi, Ni₂ at 0.5 Å, NiSi at 1.0 Å, NiSi at 2.1 Å", "on_the_relaxed_bare_face": "each element's outermost atom lies at a depth of 0.0 Å for Ni and 0.2 Å for Si", "note": "The lattice lengths are the unstrained crystal's, and the bare levels the strained film's.", "bare_work_function_eV": 4.95}, "fit": "2 cells of Ni₂Si(101) on 2 of MgB₄(100), with [010] along [001], in 64.7 Å² and 232 atoms; the film is strained by +2.4% and +0.0% in the plane and −1.5% along its normal", "values": {"electron_barrier_eV": 1.1, "hole_barrier_eV": -0.44, "work_of_separation_J_per_m2": 2.39, "shortest_distance_across_A": 1.97, "interface_dipole_eV": 1.53}, "standard_errors": {"electron_barrier_eV": 0.44, "hole_barrier_eV": 0.44, "interface_dipole_eV": 0.44}, "definitions": {"electron_barrier_eV": "The substrate's conduction edge less the Fermi level.", "hole_barrier_eV": "The Fermi level less the substrate's valence edge.", "work_of_separation_J_per_m2": "The energy to part the interface into two relaxed slabs, with the film still strained.", "shortest_distance_across_A": "The shortest distance between an atom of the substrate and one of the film.", "interface_dipole_eV": "How far joining raises the film's levels against the substrate's, from where a common vacuum level puts them.", "standard_errors": "Rough allowances for tied endings, a field in a slab, charge in r²SCAN's bands or a semimetal's gap on the k-mesh. They aren't statistical, and leave out the method's own error."}, "search": ["the learned potential PET-MAD, with D3's dispersion, relaxed 48 placings of 3 pairs of endings, and has a work of separation of 2.68 J/m² for this one", "MgB₄ ends, before relaxing and in one cell of its face, in MgB, B₂ at 0.5 Å, B at 1.0 Å, B at 1.3 Å", "Ni₂Si ends, before relaxing and in one cell of its face, in NiSi, Ni₂ at 0.5 Å, NiSi at 1.0 Å, NiSi at 2.1 Å"], "other_endings": ["in the same DFT with Ni₂Si ending in NiSi, Ni₂Si at 0.7 Å, Ni at 1.2 Å, NiSi at 2.2 Å, which ranks 0.29 J/m² behind: electron barrier 1.02 eV, hole barrier −0.36 eV and work of separation 2.10 J/m², with a bare work function of 4.98 eV for Ni₂Si and Ni–B nearest across (its joined cell's furthest atom, of Mg, moved 0.65 Å; less sure, for charge in r²SCAN's own bands, a negative barrier, states deep in a bare slab's gap and a rearranged bare slab)", "in the same DFT with Ni₂Si ending in Ni₂Si, NiSi at 0.8 Å, NiSi at 1.8 Å, Ni₂Si at 2.4 Å, which ranks 0.43 J/m² behind: electron barrier 1.14 eV, hole barrier −0.48 eV and work of separation 2.13 J/m², with a bare work function of 4.67 eV for Ni₂Si and Ni–B nearest across (its joined cell's furthest atom, of Mg, moved 1.75 Å; less sure, for charge in r²SCAN's own bands, a negative barrier, states deep in a bare slab's gap, a rearranged joined cell and a rearranged bare slab)"], "bonding": "shortest distance across 1.97 Å (Ni–B, the film's atom first); contacts within 1.17 times their covalent radii and 0.7 Å of both atoms' shortest: Ni–B 24.7 per nm² at 1.97–2.39 Å, Si–B 4.6 per nm² at 2.11–2.20 Å, Ni–Mg 7.7 per nm² at 2.35–2.76 Å, Si–Mg 3.1 per nm² at 2.76–2.85 Å", "structure": {"cell_A": [[0.0, 7.393, 0.0], [-8.754, 0.0, 0.0], [0.0, 0.0, 46.08]], "symbols": "Mg B B B B B B B B Mg Mg B B B B B B B B Mg Mg B B B B B B B B Mg Mg B B B B B B B B Mg Mg B B B B B B B B Mg Mg B B B B B B B B Mg Mg B B B B B B B B Mg Mg B B B B B B B B Mg Mg B B B B B B B B Mg Mg B B B B B B B B Mg Mg B B B B B B B B Mg Mg B B B B B B B B Mg Mg B B B B B B B B Mg Mg B B B B B B B B Mg Mg B B B B B B B B Mg Mg B B B B B B B B Mg Ni Si Ni Ni Ni Si Si Ni Ni Ni Si Ni Ni Si Ni Ni Ni Si Si Ni Ni Ni Si Ni Ni Si Ni Ni Ni Si Si Ni Ni Ni Si Ni Ni Si Ni Ni Ni Si Si Ni Ni Ni Si Ni Ni Si Ni Ni Ni Si Si Ni Ni Ni Si Ni Ni Si Ni Ni Ni Si Si Ni Ni Ni Si Ni", "substrate_atoms": 160, "positions_from_the_learned_potential_A": [[-3.28, 6.39, 6.87], [-3.29, 2.84, 6.87], [-4.1, 4.25, 6.9], [-2.47, 4.25, 6.9], [-3.28, 1.24, 7.36], [-1.1, 5.04, 7.34], [-0.26, 0.55, 8.12], [-1.93, 0.55, 8.12], [-1.1, 6.38, 8.41], [-1.1, 2.72, 8.09], [-3.28, 4.65, 9.17], [-3.28, 1.08, 9.19], [-4.12, 6.91, 9.5], [-2.44, 6.91, 9.5], [-3.28, 2.53, 10.06], [-1.1, 6.22, 10.27], [-0.26, 3.22, 10.78], [-1.93, 3.23, 10.78], [-1.09, 4.79, 11.24], [-1.09, 1.03, 11.28], [-3.28, 6.37, 11.77], [-3.28, 2.6, 11.81], [-4.12, 4.16, 12.26], [-2.44, 4.16, 12.26], [-3.28, 1.13, 12.73], [-1.09, 4.82, 13.05], [-0.25, 0.46, 13.53], [-1.93, 0.46, 13.53], [-1.09, 6.3, 13.97], [-1.09, 2.67, 14.02], [-3.28, 4.72, 14.5], [-3.28, 1.09, 14.55], [-4.12, 6.93, 14.99], [-2.44, 6.93, 14.99], [-3.28, 2.57, 15.47], [-1.09, 6.27, 15.79], [-0.25, 3.23, 16.26], [-1.93, 3.23, 16.26], [-1.09, 4.79, 16.71], [-1.09, 1.03, 16.75], [-3.28, 6.37, 17.24], [-3.28, 2.6, 17.28], [-4.12, 4.16, 17.72], [-2.44, 4.16, 17.72], [-3.28, 1.13, 18.2], [-1.09, 4.82, 18.52], [-0.25, 0.46, 19.0], [-1.93, 0.46, 19.0], [-1.09, 6.3, 19.44], [-1.09, 2.67, 19.48], [-3.28, 4.72, 19.97], [-3.28, 1.09, 20.01], [-4.12, 6.93, 20.46], [-2.44, 6.93, 20.46], [-3.28, 2.57, 20.93], [-1.09, 6.27, 21.25], [-0.25, 3.23, 21.73], [-1.93, 3.23, 21.73], [-1.09, 4.79, 22.17], [-1.09, 1.03, 22.22], [-3.28, 6.38, 22.79], [-3.28, 2.62, 22.77], [-4.12, 4.18, 23.21], [-2.45, 4.16, 23.21], [-3.28, 1.19, 23.72], [-1.1, 4.81, 23.97], [-0.25, 0.46, 24.42], [-1.93, 0.47, 24.46], [-1.1, 6.3, 24.78], [-1.14, 2.7, 25.04], [-3.27, 4.71, 25.79], [-3.24, 1.05, 25.58], [-4.08, 6.88, 25.89], [-2.42, 6.86, 25.87], [-3.27, 2.44, 26.65], [-1.06, 6.15, 26.63], [-0.25, 3.17, 27.45], [-1.98, 3.15, 27.55], [-1.03, 4.71, 27.52], [-0.71, 0.88, 27.29], [-7.66, 6.39, 6.87], [-7.66, 2.84, 6.87], [-8.48, 4.25, 6.9], [-6.85, 4.25, 6.9], [-7.66, 1.24, 7.36], [-5.48, 5.04, 7.34], [-4.64, 0.55, 8.12], [-6.3, 0.55, 8.12], [-5.47, 6.38, 8.41], [-5.47, 2.72, 8.09], [-7.66, 4.65, 9.17], [-7.66, 1.08, 9.19], [-8.5, 6.91, 9.5], [-6.82, 6.91, 9.5], [-7.66, 2.53, 10.06], [-5.47, 6.22, 10.27], [-4.64, 3.22, 10.78], [-6.31, 3.23, 10.78], [-5.47, 4.79, 11.24], [-5.47, 1.03, 11.28], [-7.66, 6.37, 11.77], [-7.66, 2.6, 11.81], [-8.5, 4.16, 12.26], [-6.82, 4.16, 12.26], [-7.66, 1.13, 12.73], [-5.47, 4.82, 13.05], [-4.63, 0.46, 13.53], [-6.31, 0.46, 13.53], [-5.47, 6.3, 13.97], [-5.47, 2.67, 14.02], [-7.66, 4.72, 14.5], [-7.66, 1.09, 14.55], [-8.5, 6.93, 14.99], [-6.82, 6.93, 14.99], [-7.66, 2.57, 15.47], [-5.47, 6.27, 15.79], [-4.63, 3.23, 16.26], [-6.31, 3.23, 16.26], [-5.47, 4.79, 16.71], [-5.47, 1.03, 16.75], [-7.66, 6.37, 17.24], [-7.66, 2.6, 17.28], [-8.5, 4.16, 17.72], [-6.82, 4.16, 17.72], [-7.66, 1.13, 18.2], [-5.47, 4.82, 18.52], [-4.63, 0.46, 19.0], [-6.31, 0.46, 19.0], [-5.47, 6.3, 19.44], [-5.47, 2.67, 19.48], [-7.66, 4.72, 19.97], [-7.66, 1.09, 20.01], [-8.5, 6.93, 20.46], [-6.82, 6.93, 20.46], [-7.66, 2.57, 20.93], [-5.47, 6.27, 21.25], [-4.63, 3.23, 21.73], [-6.31, 3.23, 21.73], [-5.47, 4.79, 22.17], [-5.47, 1.03, 22.22], [-7.66, 6.37, 22.76], [-7.65, 2.62, 22.77], [-8.5, 4.16, 23.21], [-6.82, 4.18, 23.2], [-7.65, 1.16, 23.67], [-5.47, 4.88, 23.95], [-4.62, 0.51, 24.5], [-6.3, 0.51, 24.48], [-5.45, 6.34, 24.85], [-5.47, 2.75, 24.79], [-7.69, 4.66, 25.64], [-7.69, 1.03, 25.49], [-8.48, 6.81, 25.77], [-6.85, 6.87, 25.84], [-7.72, 2.44, 26.51], [-5.49, 6.27, 26.68], [-4.68, 3.25, 27.07], [-6.33, 3.23, 27.05], [-5.5, 4.72, 27.29], [-5.41, 1.1, 27.05], [-0.7, 0.46, 39.21], [-5.57, 6.01, 38.96], [-4.31, 0.46, 38.84], [-2.35, 6.01, 38.93], [-6.88, 0.47, 38.58], [-8.44, 6.01, 38.5], [-2.35, 0.46, 37.62], [-4.04, 6.01, 37.15], [-8.72, 0.47, 36.89], [-6.81, 6.01, 36.82], [-5.41, 0.46, 36.7], [-1.66, 6.01, 36.37], [-3.39, 0.46, 35.53], [-8.45, 6.01, 35.2], [-7.05, 0.47, 35.03], [-5.08, 6.01, 34.96], [-0.99, 0.46, 34.62], [-2.72, 6.01, 34.35], [-5.18, 0.47, 33.65], [-7.01, 6.01, 33.31], [-2.84, 0.47, 32.99], [-0.87, 6.01, 32.91], [-8.33, 0.48, 32.71], [-4.57, 6.0, 32.48], [-6.34, 0.46, 31.69], [-2.58, 6.01, 31.4], [-1.21, 0.38, 31.01], [-7.95, 5.9, 30.94], [-3.95, 0.45, 30.85], [-5.65, 5.98, 30.43], [-8.0, 0.43, 29.7], [-0.78, 6.19, 28.99], [-5.77, 0.57, 29.33], [-4.36, 6.08, 28.52], [-2.66, 0.18, 29.08], [-6.95, 6.11, 28.33], [-0.7, 4.16, 39.21], [-5.57, 2.31, 38.96], [-4.31, 4.16, 38.84], [-2.35, 2.31, 38.93], [-6.88, 4.16, 38.58], [-8.44, 2.31, 38.5], [-2.35, 4.16, 37.62], [-4.04, 2.31, 37.15], [-8.72, 4.16, 36.89], [-6.81, 2.31, 36.82], [-5.41, 4.16, 36.7], [-1.66, 2.31, 36.37], [-3.39, 4.16, 35.53], [-8.45, 2.32, 35.2], [-7.05, 4.17, 35.03], [-5.08, 2.31, 34.96], [-0.99, 4.16, 34.62], [-2.72, 2.31, 34.35], [-5.18, 4.16, 33.67], [-6.99, 2.32, 33.31], [-2.83, 4.15, 32.96], [-0.93, 2.32, 32.85], [-8.31, 4.15, 32.68], [-4.5, 2.33, 32.52], [-6.24, 4.16, 31.67], [-2.57, 2.32, 31.18], [-1.22, 4.24, 30.94], [-7.98, 2.43, 30.97], [-3.89, 4.2, 30.7], [-5.53, 2.35, 30.51], [-8.29, 4.26, 29.25], [-1.14, 2.18, 29.33], [-5.84, 4.05, 29.11], [-3.57, 2.36, 28.8], [-2.57, 4.67, 28.96], [-7.46, 2.29, 28.56]], "relaxed_positions_A": [[-3.28, 6.39, 6.87], [-3.29, 2.84, 6.87], [-4.1, 4.25, 6.9], [-2.47, 4.25, 6.9], [-3.28, 1.24, 7.36], [-1.1, 5.04, 7.34], [-0.26, 0.55, 8.12], [-1.93, 0.55, 8.12], [-1.1, 6.38, 8.41], [-1.1, 2.72, 8.09], [-3.28, 4.65, 9.17], [-3.28, 1.08, 9.19], [-4.12, 6.91, 9.5], [-2.44, 6.91, 9.5], [-3.28, 2.53, 10.06], [-1.1, 6.22, 10.27], [-0.26, 3.22, 10.78], [-1.93, 3.23, 10.78], [-1.09, 4.79, 11.24], [-1.09, 1.03, 11.28], [-3.28, 6.37, 11.77], [-3.28, 2.6, 11.81], [-4.12, 4.16, 12.26], [-2.44, 4.16, 12.26], [-3.28, 1.13, 12.73], [-1.09, 4.82, 13.05], [-0.25, 0.46, 13.53], [-1.93, 0.46, 13.53], [-1.09, 6.3, 13.97], [-1.09, 2.67, 14.02], [-3.28, 4.72, 14.5], [-3.28, 1.09, 14.55], [-4.12, 6.93, 14.99], [-2.44, 6.93, 14.99], [-3.28, 2.57, 15.47], [-1.09, 6.27, 15.79], [-0.25, 3.23, 16.26], [-1.93, 3.23, 16.26], [-1.09, 4.79, 16.71], [-1.09, 1.03, 16.75], [-3.28, 6.37, 17.24], [-3.28, 2.6, 17.28], [-4.12, 4.16, 17.72], [-2.44, 4.16, 17.72], [-3.28, 1.13, 18.2], [-1.09, 4.82, 18.52], [-0.25, 0.46, 19.0], [-1.93, 0.46, 19.0], [-1.09, 6.3, 19.44], [-1.09, 2.67, 19.48], [-3.28, 4.72, 19.97], [-3.28, 1.09, 20.01], [-4.12, 6.93, 20.46], [-2.44, 6.93, 20.46], [-3.28, 2.57, 20.93], [-1.09, 6.27, 21.25], [-0.25, 3.23, 21.73], [-1.93, 3.23, 21.73], [-1.09, 4.79, 22.17], [-1.09, 1.03, 22.22], [-3.29, 6.36, 22.78], [-3.28, 2.62, 22.76], [-4.12, 4.17, 23.19], [-2.45, 4.16, 23.19], [-3.28, 1.18, 23.7], [-1.1, 4.8, 23.98], [-0.24, 0.45, 24.4], [-1.93, 0.46, 24.44], [-1.08, 6.3, 24.77], [-1.15, 2.69, 25.01], [-3.27, 4.71, 25.83], [-3.22, 1.05, 25.56], [-4.08, 6.87, 25.85], [-2.41, 6.86, 25.83], [-3.25, 2.43, 26.63], [-1.06, 6.14, 26.61], [-0.27, 3.15, 27.45], [-1.99, 3.14, 27.54], [-1.04, 4.7, 27.52], [-0.72, 0.88, 27.31], [-7.66, 6.39, 6.87], [-7.66, 2.84, 6.87], [-8.48, 4.25, 6.9], [-6.85, 4.25, 6.9], [-7.66, 1.24, 7.36], [-5.48, 5.04, 7.34], [-4.64, 0.55, 8.12], [-6.3, 0.55, 8.12], [-5.47, 6.38, 8.41], [-5.47, 2.72, 8.09], [-7.66, 4.65, 9.17], [-7.66, 1.08, 9.19], [-8.5, 6.91, 9.5], [-6.82, 6.91, 9.5], [-7.66, 2.53, 10.06], [-5.47, 6.22, 10.27], [-4.64, 3.22, 10.78], [-6.31, 3.23, 10.78], [-5.47, 4.79, 11.24], [-5.47, 1.03, 11.28], [-7.66, 6.37, 11.77], [-7.66, 2.6, 11.81], [-8.5, 4.16, 12.26], [-6.82, 4.16, 12.26], [-7.66, 1.13, 12.73], [-5.47, 4.82, 13.05], [-4.63, 0.46, 13.53], [-6.31, 0.46, 13.53], [-5.47, 6.3, 13.97], [-5.47, 2.67, 14.02], [-7.66, 4.72, 14.5], [-7.66, 1.09, 14.55], [-8.5, 6.93, 14.99], [-6.82, 6.93, 14.99], [-7.66, 2.57, 15.47], [-5.47, 6.27, 15.79], [-4.63, 3.23, 16.26], [-6.31, 3.23, 16.26], [-5.47, 4.79, 16.71], [-5.47, 1.03, 16.75], [-7.66, 6.37, 17.24], [-7.66, 2.6, 17.28], [-8.5, 4.16, 17.72], [-6.82, 4.16, 17.72], [-7.66, 1.13, 18.2], [-5.47, 4.82, 18.52], [-4.63, 0.46, 19.0], [-6.31, 0.46, 19.0], [-5.47, 6.3, 19.44], [-5.47, 2.67, 19.48], [-7.66, 4.72, 19.97], [-7.66, 1.09, 20.01], [-8.5, 6.93, 20.46], [-6.82, 6.93, 20.46], [-7.66, 2.57, 20.93], [-5.47, 6.27, 21.25], [-4.63, 3.23, 21.73], [-6.31, 3.23, 21.73], [-5.47, 4.79, 22.17], [-5.47, 1.03, 22.22], [-7.66, 6.36, 22.75], [-7.65, 2.62, 22.75], [-8.49, 4.16, 23.19], [-6.83, 4.18, 23.19], [-7.64, 1.17, 23.67], [-5.47, 4.87, 23.95], [-4.61, 0.52, 24.49], [-6.3, 0.51, 24.49], [-5.44, 6.33, 24.84], [-5.49, 2.75, 24.8], [-7.7, 4.68, 25.67], [-7.69, 1.05, 25.48], [-8.47, 6.83, 25.76], [-6.83, 6.88, 25.84], [-7.75, 2.47, 26.51], [-5.48, 6.22, 26.66], [-4.69, 3.19, 27.03], [-6.31, 3.15, 27.08], [-5.44, 4.71, 27.33], [-5.36, 1.04, 27.13], [-0.68, 0.48, 39.29], [-5.54, 6.03, 39.04], [-4.28, 0.48, 38.92], [-2.32, 6.03, 39.0], [-6.86, 0.48, 38.66], [-8.41, 6.03, 38.58], [-2.33, 0.48, 37.7], [-4.01, 6.03, 37.23], [-8.69, 0.48, 36.97], [-6.78, 6.03, 36.89], [-5.38, 0.48, 36.77], [-1.63, 6.03, 36.45], [-3.36, 0.48, 35.6], [-8.42, 6.03, 35.27], [-7.03, 0.49, 35.11], [-5.06, 6.03, 35.04], [-0.96, 0.48, 34.7], [-2.69, 6.02, 34.43], [-5.2, 0.48, 33.7], [-7.04, 6.02, 33.37], [-2.85, 0.47, 33.07], [-0.87, 6.02, 32.96], [-8.35, 0.49, 32.69], [-4.59, 6.01, 32.53], [-6.34, 0.49, 31.75], [-2.6, 6.02, 31.45], [-1.26, 0.39, 31.06], [-7.93, 5.88, 30.94], [-3.93, 0.47, 30.88], [-5.66, 5.99, 30.49], [-8.06, 0.44, 29.74], [-0.78, 6.2, 28.98], [-5.8, 0.58, 29.38], [-4.39, 6.08, 28.57], [-2.69, 0.16, 29.1], [-6.96, 6.11, 28.39], [-0.68, 4.18, 39.29], [-5.54, 2.33, 39.04], [-4.28, 4.18, 38.92], [-2.32, 2.33, 39.0], [-6.86, 4.18, 38.66], [-8.41, 2.33, 38.58], [-2.33, 4.18, 37.7], [-4.01, 2.33, 37.23], [-8.69, 4.18, 36.97], [-6.78, 2.33, 36.89], [-5.38, 4.18, 36.77], [-1.63, 2.33, 36.45], [-3.36, 4.18, 35.6], [-8.42, 2.33, 35.27], [-7.03, 4.19, 35.11], [-5.06, 2.33, 35.04], [-0.96, 4.18, 34.7], [-2.69, 2.33, 34.43], [-5.2, 4.18, 33.72], [-7.03, 2.33, 33.37], [-2.84, 4.18, 33.02], [-0.93, 2.33, 32.89], [-8.33, 4.16, 32.67], [-4.49, 2.34, 32.57], [-6.23, 4.16, 31.73], [-2.57, 2.34, 31.23], [-1.26, 4.24, 30.95], [-7.95, 2.47, 30.96], [-3.9, 4.22, 30.71], [-5.5, 2.36, 30.56], [-8.34, 4.24, 29.24], [-1.17, 2.17, 29.35], [-5.9, 4.03, 29.12], [-3.62, 2.34, 28.83], [-2.59, 4.68, 28.95], [-7.45, 2.25, 28.56]], "largest_force_eV_per_A": 0.056}, "notes_on_the_results": {"warnings": ["Alone, the slab of MgB₄ has states deep in its gap, as a face that isn't fully reconstructed does. Its bare levels, the dipole and the work may therefore be far from a real surface's, and so may the line-up where the crystals hardly bond.", "A negative barrier's size isn't reliable, since the edges were corrected after the charge had settled, and the k-mesh misses the band's extremum. It means that there is little or no barrier, and that the other is about the gap.", "Alone, the slab of MgB₄ has rearranged, moving an atom of Mg by 1.4 Å. Its bare levels are that slab's, and the work is measured against it."], "why_null": "Values of bare_ionisation_energy_eV and bare_electron_affinity_eV that aren't known to be sound are left out."}, "run_times": ["structure search with the learned potential PET-MAD and D3 (232 atoms): 691 s on 16 vCPUs (AMD EPYC).", "r²SCAN+rVV10 potentials and edges of a bulk crystal in our DFT code (20 atoms): 4 s on 16 vCPUs (AMD EPYC).", "HSE06 band edges of a bulk crystal in our DFT code (20 atoms): 6 s on 16 vCPUs (AMD EPYC).", "r²SCAN+rVV10 relaxation of a slab in our DFT code, 7 runs (72 to 232 atoms): 63 to 448 s each on 16 vCPUs (AMD EPYC, Intel Xeon).", "r²SCAN+rVV10 single point of a slab in our DFT code, 7 runs (72 to 232 atoms): 75 to 809 s each on 16 vCPUs (AMD EPYC, Intel Xeon).", "HSE06 band edges of MgB₄, at listed points and over the zone, in our DFT code (20 atoms): 13 s on 16 vCPUs (AMD EPYC)."]}